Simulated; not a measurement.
{"series": "Selective deposition: HfCl₄ [hafnium tetrachloride] on a layer of each inhibitor on Mo(110), with half a layer of O in threefold hollows (2×1)", "what_changes": "the inhibitor", "about": "These values are gathered from the members' own records, and the series may have further members that aren't given here. A pair of members is compared in the methods that have both. The methods disagree on it if two put it in opposite orders, each by more than any stated margin, and it's otherwise too close to tell if one is within that margin. Signs are counted likewise. A percentage is null where the mean size is within the margin. Agreement between methods doesn't show that they're right.", "quantities": [{"quantity": "the whole precursor's adsorption energy on the full layer, in eV", "methods_and_checks": ["Plane-wave PAW DFT on slabs in the DFT code. Learned potentials proposed the structures, r²SCAN+rVV10 converged them, and any other method is a single point on those. Energies have no zero-point terms. Each member has the fastest of its searched reactions, by transition-state theory at 250 °C and 10 Pa, so the sort can change along the series. A product can fall back until its by-product leaves, or until a further step uses it up, which is assumed to take a second. An H atom that splits off an arriving molecule on a metal is assumed not to return. The layer is one packing in a small periodic cell, on an ideal slab, and a missing molecule repeats in every cell. A real layer has a range of gaps, and boundaries and dirt, and can spread aside to make room. A co-reactant can also change it, as by hydrolysing a silane's remaining ligands. So these numbers don't say whether a real film grows. No barrier in a layer has been checked against a measurement. Forty cases on layers were searched again, from another seed and with twice the effort. In r²SCAN+rVV10, 76 bound states moved by 0.06 eV on average (5% of the binding), and three were lower by 0.2 to 0.9 eV. 126 reactions' tops moved by 0.15 eV (13% of their mean distance from the gas's level): 12 were lower by 0.2 to 1.3 eV, and 14 higher by 0.2 to 1.0. So the fastest rate at 250 °C moved over a hundredfold on 17 of 75 faces. Both searches share their potentials and their rules for sites, and can miss the same path. These are calculated steps on ideal slabs, and no forecast of whether or where a film grows, even where the methods agree. A rule that we built on such steps called 22 of 50 published cases of selective deposition rightly (44%), where always saying “no selectivity” gets 25."], "members": [{"member": "BuSH [butanethiol]", "r²SCAN+rVV10": -0.5, "rev-vdW-DF2": -0.43, "optB88-vdW": -0.64}, {"member": "SiMe₃(NMe₂) [(dimethylamino)trimethylsilane]", "r²SCAN+rVV10": -1.4, "rev-vdW-DF2": -1.08, "optB88-vdW": -1.28}, {"member": "aniline", "r²SCAN+rVV10": -0.6, "rev-vdW-DF2": -0.46, "optB88-vdW": -0.64}], "agreement": {"margin": 0.1, "all methods": {"on_each_member's_sign": {"agree": 3, "disagree": 0}, "on_each_pair's_order": {"agree": 2, "disagree": 0, "too_close_to_tell": 1}}, "rev-vdW-DF2 against r²SCAN+rVV10": {"on_each_member's_sign": {"agree": 3, "disagree": 0}, "on_each_pair's_order": {"agree": 2, "disagree": 0, "too_close_to_tell": 1}, "mean_difference": 0.177, "mean_absolute_difference_as_percent_of_the_mean_size": 21.2, "mean_absolute_difference_in_changes_between_members_as_percent_of_their_mean_size": 27.8}, "optB88-vdW against r²SCAN+rVV10": {"on_each_member's_sign": {"agree": 3, "disagree": 0}, "on_each_pair's_order": {"agree": 2, "disagree": 0, "too_close_to_tell": 1}, "mean_difference": -0.02, "mean_absolute_difference_as_percent_of_the_mean_size": 12.0, "mean_absolute_difference_in_changes_between_members_as_percent_of_their_mean_size": 28.9}}}, {"quantity": "the energy of the fastest reaction's top on the full layer, from the reactants, in eV", "methods_and_checks": ["Plane-wave PAW DFT on slabs in the DFT code. Learned potentials proposed the structures, r²SCAN+rVV10 converged them, and any other method is a single point on those. Energies have no zero-point terms. Each member has the fastest of its searched reactions, by transition-state theory at 250 °C and 10 Pa, so the sort can change along the series. A product can fall back until its by-product leaves, or until a further step uses it up, which is assumed to take a second. An H atom that splits off an arriving molecule on a metal is assumed not to return. The layer is one packing in a small periodic cell, on an ideal slab, and a missing molecule repeats in every cell. A real layer has a range of gaps, and boundaries and dirt, and can spread aside to make room. A co-reactant can also change it, as by hydrolysing a silane's remaining ligands. So these numbers don't say whether a real film grows. No barrier in a layer has been checked against a measurement. Forty cases on layers were searched again, from another seed and with twice the effort. In r²SCAN+rVV10, 76 bound states moved by 0.06 eV on average (5% of the binding), and three were lower by 0.2 to 0.9 eV. 126 reactions' tops moved by 0.15 eV (13% of their mean distance from the gas's level): 12 were lower by 0.2 to 1.3 eV, and 14 higher by 0.2 to 1.0. So the fastest rate at 250 °C moved over a hundredfold on 17 of 75 faces. Both searches share their potentials and their rules for sites, and can miss the same path. These are calculated steps on ideal slabs, and no forecast of whether or where a film grows, even where the methods agree. A rule that we built on such steps called 22 of 50 published cases of selective deposition rightly (44%), where always saying “no selectivity” gets 25."], "members": [{"member": "BuSH [butanethiol]", "note": "[C₄H₉S]* + HfCl₄ → Cl* + [C₄H₉S]HfCl₃, where the inhibitor's group is in square brackets. Its top is a constrained structure, and no saddle.", "r²SCAN+rVV10": 0.7, "rev-vdW-DF2": 1.01, "optB88-vdW": 0.75}, {"member": "SiMe₃(NMe₂) [(dimethylamino)trimethylsilane]", "note": "HfCl₄ → its products* (Hf–Cl parted). It's taken to have no barrier, which DFT didn't test."}, {"member": "aniline", "note": "[C₆H₆N]* + HfCl₄ → Cl* + [C₆H₆N]HfCl₃, where the inhibitor's group is in square brackets. Its top is a constrained structure, and no saddle.", "r²SCAN+rVV10": 0.74, "rev-vdW-DF2": 0.97, "optB88-vdW": 0.69}], "agreement": {"margin": 0.1, "all methods": {"on_each_member's_sign": {"agree": 2, "disagree": 0}, "on_each_pair's_order": {"agree": 0, "disagree": 0, "too_close_to_tell": 1}}, "rev-vdW-DF2 against r²SCAN+rVV10": {"on_each_member's_sign": {"agree": 2, "disagree": 0}, "on_each_pair's_order": {"agree": 0, "disagree": 0, "too_close_to_tell": 1}, "mean_difference": 0.27, "mean_absolute_difference_as_percent_of_the_mean_size": 37.5, "mean_absolute_difference_in_changes_between_members_as_percent_of_their_mean_size": null}, "optB88-vdW against r²SCAN+rVV10": {"on_each_member's_sign": {"agree": 2, "disagree": 0}, "on_each_pair's_order": {"agree": 0, "disagree": 0, "too_close_to_tell": 1}, "mean_difference": 0.0, "mean_absolute_difference_as_percent_of_the_mean_size": 6.9, "mean_absolute_difference_in_changes_between_members_as_percent_of_their_mean_size": null}}}, {"quantity": "the whole precursor's adsorption energy on the layer with one molecule missing, in eV", "methods_and_checks": ["Plane-wave PAW DFT on slabs in the DFT code. Learned potentials proposed the structures, r²SCAN+rVV10 converged them, and any other method is a single point on those. Energies have no zero-point terms. Each member has the fastest of its searched reactions, by transition-state theory at 250 °C and 10 Pa, so the sort can change along the series. A product can fall back until its by-product leaves, or until a further step uses it up, which is assumed to take a second. An H atom that splits off an arriving molecule on a metal is assumed not to return. The layer is one packing in a small periodic cell, on an ideal slab, and a missing molecule repeats in every cell. A real layer has a range of gaps, and boundaries and dirt, and can spread aside to make room. A co-reactant can also change it, as by hydrolysing a silane's remaining ligands. So these numbers don't say whether a real film grows. No barrier in a layer has been checked against a measurement. Forty cases on layers were searched again, from another seed and with twice the effort. In r²SCAN+rVV10, 76 bound states moved by 0.06 eV on average (5% of the binding), and three were lower by 0.2 to 0.9 eV. 126 reactions' tops moved by 0.15 eV (13% of their mean distance from the gas's level): 12 were lower by 0.2 to 1.3 eV, and 14 higher by 0.2 to 1.0. So the fastest rate at 250 °C moved over a hundredfold on 17 of 75 faces. Both searches share their potentials and their rules for sites, and can miss the same path. These are calculated steps on ideal slabs, and no forecast of whether or where a film grows, even where the methods agree. A rule that we built on such steps called 22 of 50 published cases of selective deposition rightly (44%), where always saying “no selectivity” gets 25."], "members": [{"member": "BuSH [butanethiol]", "r²SCAN+rVV10": -0.44, "rev-vdW-DF2": -0.38, "optB88-vdW": -0.58}, {"member": "SiMe₃(NMe₂) [(dimethylamino)trimethylsilane]", "r²SCAN+rVV10": -2.59, "rev-vdW-DF2": -2.17, "optB88-vdW": -2.33}, {"member": "aniline", "note": "It binds more strongly beyond a barrier to its entry.", "r²SCAN+rVV10": -0.67, "rev-vdW-DF2": -0.53, "optB88-vdW": -0.77}], "agreement": {"margin": 0.1, "all methods": {"on_each_member's_sign": {"agree": 3, "disagree": 0}, "on_each_pair's_order": {"agree": 3, "disagree": 0}}, "rev-vdW-DF2 against r²SCAN+rVV10": {"on_each_member's_sign": {"agree": 3, "disagree": 0}, "on_each_pair's_order": {"agree": 3, "disagree": 0}, "mean_difference": 0.207, "mean_absolute_difference_as_percent_of_the_mean_size": 16.8, "mean_absolute_difference_in_changes_between_members_as_percent_of_their_mean_size": 16.7}, "optB88-vdW against r²SCAN+rVV10": {"on_each_member's_sign": {"agree": 3, "disagree": 0}, "on_each_pair's_order": {"agree": 3, "disagree": 0}, "mean_difference": 0.00667, "mean_absolute_difference_as_percent_of_the_mean_size": 13.5, "mean_absolute_difference_in_changes_between_members_as_percent_of_their_mean_size": 18.6}}}, {"quantity": "the energy of the fastest reaction's top on the layer with one molecule missing, from the reactants, in eV", "methods_and_checks": ["Plane-wave PAW DFT on slabs in the DFT code. Learned potentials proposed the structures, r²SCAN+rVV10 converged them, and any other method is a single point on those. Energies have no zero-point terms. Each member has the fastest of its searched reactions, by transition-state theory at 250 °C and 10 Pa, so the sort can change along the series. A product can fall back until its by-product leaves, or until a further step uses it up, which is assumed to take a second. An H atom that splits off an arriving molecule on a metal is assumed not to return. The layer is one packing in a small periodic cell, on an ideal slab, and a missing molecule repeats in every cell. A real layer has a range of gaps, and boundaries and dirt, and can spread aside to make room. A co-reactant can also change it, as by hydrolysing a silane's remaining ligands. So these numbers don't say whether a real film grows. No barrier in a layer has been checked against a measurement. Forty cases on layers were searched again, from another seed and with twice the effort. In r²SCAN+rVV10, 76 bound states moved by 0.06 eV on average (5% of the binding), and three were lower by 0.2 to 0.9 eV. 126 reactions' tops moved by 0.15 eV (13% of their mean distance from the gas's level): 12 were lower by 0.2 to 1.3 eV, and 14 higher by 0.2 to 1.0. So the fastest rate at 250 °C moved over a hundredfold on 17 of 75 faces. Both searches share their potentials and their rules for sites, and can miss the same path. These are calculated steps on ideal slabs, and no forecast of whether or where a film grows, even where the methods agree. A rule that we built on such steps called 22 of 50 published cases of selective deposition rightly (44%), where always saying “no selectivity” gets 25."], "members": [{"member": "BuSH [butanethiol]", "note": "[C₄H₉S]* + HfCl₄ → Cl* + [C₄H₉S]HfCl₃*, where the inhibitor's group is in square brackets. Its top is a constrained structure, and no saddle.", "r²SCAN+rVV10": -0.14, "rev-vdW-DF2": -0.03, "optB88-vdW": -0.32}, {"member": "SiMe₃(NMe₂) [(dimethylamino)trimethylsilane]", "note": "HfCl₄ → its products* (Hf–Cl parted). It's taken to have no barrier, which DFT didn't test."}, {"member": "aniline", "note": "[C₆H₆N]* + HfCl₄ → Cl* + [C₆H₆N]HfCl₃, where the inhibitor's group is in square brackets. Its top is a constrained structure, and no saddle.", "r²SCAN+rVV10": -0.02, "rev-vdW-DF2": 0.19, "optB88-vdW": 0.01}], "agreement": {"margin": 0.1, "all methods": {"on_each_member's_sign": {"agree": 0, "disagree": 0, "too_close_to_tell": 2}, "on_each_pair's_order": {"agree": 1, "disagree": 0}}, "rev-vdW-DF2 against r²SCAN+rVV10": {"on_each_member's_sign": {"agree": 0, "disagree": 0, "too_close_to_tell": 2}, "on_each_pair's_order": {"agree": 1, "disagree": 0}, "mean_difference": 0.16, "mean_absolute_difference_as_percent_of_the_mean_size": null, "mean_absolute_difference_in_changes_between_members_as_percent_of_their_mean_size": 83.3}, "optB88-vdW against r²SCAN+rVV10": {"on_each_member's_sign": {"agree": 1, "disagree": 0, "too_close_to_tell": 1}, "on_each_pair's_order": {"agree": 1, "disagree": 0}, "mean_difference": -0.075, "mean_absolute_difference_as_percent_of_the_mean_size": null, "mean_absolute_difference_in_changes_between_members_as_percent_of_their_mean_size": 175.0}}}]}